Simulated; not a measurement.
{"material": "Pbca ZnSb(001) on 6H SiC(10-10)", "family": "junctions of semiconductors and insulators", "design": {"substrate": "SiC 6H", "film": "ZnSb", "fit": 1}, "method": "One abrupt interface between two stoichiometric slabs in vacuum, at 0 K, with the film strained to the substrate. Indices are on the axes of each space group's standard setting. Each crystal was relaxed beforehand in r²SCAN+rVV10 in VASP. The learned potential PET-MAD ranked its faces and endings, and with D3 chose the arrangement, and but for magnetic metals and some other magnets set the film's thinning and inner displacements and each slab's far face, which DFT holds as they are. r²SCAN+rVV10 in our DFT code (PAW, 480 eV, dipole correction) relaxed up to 6 Å on each side of the interface, and the same atoms of each slab alone, for up to three pairs of endings. The values are those of the pair with the highest work of separation less the cost of its two cuts, which is the potential's less what the bare slabs gain in DFT. Band edges are those of the unstrained bulk crystals in HSE06, plus any spin–orbit shift, lined up by the atoms' potentials in each slab's middle, and followed to the interface along any field there. The spin–orbit shifts of ZnSb are from r²SCAN in VASP.", "check_against_measurements": {"summary": "The valence offsets were compared with published measurements on 103 pairs, whatever face was measured, and the conduction offsets on 40, many of them derived from measured gaps. They were 0.91 and 0.93 eV off (root mean square). Half of the valence offsets were within 0.38 eV, but 19 missed by over 1 eV, and the worst by 3.9 eV. Sorted afterwards, those with a face that is said to be made neutral by a partly filled plane, or with a warning of a field, did no better than predicting no change, and those with a gap of over 6 eV were about 1.2 eV off. The work and the dipole are unchecked. About a fifth of the library was added after this comparison: most of its magnets, ordered alloys and semimetals, every crystal of over 24 atoms, and those with Pr, Nd or a noble gas.", "properties": {"valence offset": {"bar": "missed, with a mean error in a change of 0.92 eV, against a bar of 0.35 and 1.76 for predicting no change", "least_change_taken_as_resolved": "0.95 eV"}, "conduction offset": {"bar": "missed, with a mean error in a change of 0.70 eV, against a bar of 0.35 and 1.42 for predicting no change", "least_change_taken_as_resolved": "0.95 eV"}}}, "warnings": ["Nothing tests how far the two crystals would react in time, or whether this interface could be grown. Other faces, endings or oxygen contents can give very different values."], "caution": "Some of these results are doubtful; see the notes after them.", "substrate": {"formula": "SiC", "space_group": "P6_3mc (6H)", "lattice_lengths_A": [3.074, 3.074, 15.086], "face": "(10-10)", "cells_in_the_ending": 1, "outer_planes_before_relaxing": "SiC, Si₂C₂ at 0.9 Å, Si₂C₂ at 1.8 Å, Si₂C₂ at 2.7 Å (the cut goes through a plane of Si₂C₂, and leaves it partly filled, with SiC)", "on_the_relaxed_bare_face": "each element's outermost atom lies at a depth of 0.0 Å for C and 0.0 Å for Si", "hse06_gap_eV": 2.91, "r2scan_rvv10_gap_without_spin_orbit_coupling_eV": 2.36, "spin_orbit_coupling_included": false, "bare_ionisation_energy_eV": 6.38, "bare_electron_affinity_eV": 3.46}, "film": {"formula": "ZnSb", "space_group": "Pbca", "lattice_lengths_A": [6.194, 7.691, 8.097], "face": "(001)", "cells_in_the_ending": 1, "outer_planes_before_relaxing": "Zn₂Sb₂, Zn₂Sb₂ at 2.0 Å", "on_the_relaxed_bare_face": "each element's outermost atom lies at a depth of 0.0 Å for Sb and 0.9 Å for Zn", "note": "The lattice lengths are the unstrained crystal's, and the bare levels the strained film's.", "hse06_gap_eV": 0.57, "r2scan_rvv10_gap_without_spin_orbit_coupling_eV": 0.43, "spin_orbit_coupling_included": true, "bare_ionisation_energy_eV": 4.51, "bare_electron_affinity_eV": 3.93}, "fit": "2 cells of ZnSb(001) on 2 of SiC(10-10), with [100] along [1-210], in 92.8 Å² and 264 atoms; the film is strained by −0.7% and −1.9% in the plane and +1.0% along its normal", "values": {"valence_offset_eV": 1.16, "conduction_offset_eV": -1.18, "work_of_separation_J_per_m2": null, "shortest_distance_across_A": 2.0, "interface_dipole_eV": null, "alignment": "straddling (type I), with the lower conduction edge in ZnSb and the higher valence edge in ZnSb"}, "standard_errors": {}, "definitions": {"valence_offset_eV": "The film's valence edge less the substrate's.", "conduction_offset_eV": "The film's conduction edge less the substrate's.", "work_of_separation_J_per_m2": "The energy to part the interface into two relaxed slabs, with the film still strained.", "shortest_distance_across_A": "The shortest distance between an atom of the substrate and one of the film.", "interface_dipole_eV": "How far joining raises the film's levels against the substrate's, from where a common vacuum level puts them."}, "search": ["SiC ends, before relaxing and in one cell of its face, in SiC, Si₂C₂ at 0.9 Å, Si₂C₂ at 1.8 Å, Si₂C₂ at 2.7 Å (the cut goes through a plane of Si₂C₂, and leaves it partly filled, with SiC)", "ZnSb ends, before relaxing and in one cell of its face, in Zn₂Sb₂, Zn₂Sb₂ at 2.0 Å"], "other_endings": null, "bonding": "shortest distance across 2.00 Å (Zn–C, the film's atom first); contacts within 1.17 times their covalent radii and 0.7 Å of both atoms' shortest: Zn–C 3.2 per nm² at 2.00–2.07 Å, Sb–C 3.2 per nm² at 2.24–2.26 Å, Zn–Si 3.2 per nm² at 2.47–2.65 Å, Sb–Si 4.3 per nm² at 2.55–2.72 Å", "structure": {"cell_A": [[6.149, 0.0, 0.0], [0.0, 15.086, 0.0], [0.0, 0.0, 56.0]], "symbols": "Si C Si Si C C Si Si C C Si Si C C Si Si C C Si Si C C Si Si C C Si Si C C Si Si C C Si Si C C Si Si C C Si Si C C Si Si C C Si Si C C Si Si C C Si Si C C Si Si C C Si Si C C Si Si C C Si Si C C Si Si C C Si C Si C Si Si C C Si Si C C Si Si C C Si Si C C Si Si C C Si Si C C Si Si C C Si Si C C Si Si C C Si Si C C Si Si C C Si Si C C Si Si C C Si Si C C Si Si C C Si Si C C Si Si C C Si Si C C Si Si C C Si Si C C Si C Zn Zn Sb Sb Sb Sb Zn Zn Zn Zn Sb Sb Sb Sb Zn Zn Zn Zn Sb Sb Sb Sb Zn Zn Zn Zn Sb Sb Sb Sb Zn Zn Zn Zn Sb Sb Sb Sb Zn Zn Zn Zn Sb Sb Sb Sb Zn Zn Zn Zn Sb Sb Sb Sb Zn Zn Zn Zn Sb Sb Sb Sb Zn Zn Zn Zn Sb Sb Sb Sb Zn Zn Zn Zn Sb Sb Sb Sb Zn Zn Zn Zn Sb Sb Sb Sb Zn Zn Zn Zn Sb Sb Sb Sb Zn Zn", "substrate_atoms": 168, "positions_from_the_learned_potential_A": [[1.54, 0.1, 6.97], [1.54, 1.81, 6.9], [3.07, 12.49, 7.65], [3.07, 2.55, 7.54], [3.07, 14.34, 7.55], [3.07, 4.35, 7.78], [1.54, 5.1, 8.39], [1.53, 10.03, 8.66], [1.53, 6.9, 8.64], [1.54, 11.89, 8.52], [0.0, 0.03, 9.43], [6.15, 7.5, 9.36], [6.15, 9.42, 9.43], [0.0, 1.88, 9.42], [1.54, 12.57, 10.32], [1.54, 2.53, 10.28], [1.54, 14.43, 10.28], [1.54, 4.4, 10.3], [6.15, 5.03, 11.16], [6.15, 10.05, 11.23], [6.15, 6.92, 11.21], [6.15, 11.93, 11.18], [1.54, 0.02, 12.08], [1.54, 7.52, 12.07], [1.54, 9.43, 12.08], [1.54, 1.89, 12.07], [3.07, 12.57, 12.96], [3.07, 2.52, 12.96], [3.07, 14.46, 12.96], [3.07, 4.41, 12.96], [1.54, 5.03, 13.85], [1.54, 10.06, 13.85], [1.54, 6.92, 13.85], [1.54, 11.95, 13.85], [0.0, 0.0, 14.74], [0.0, 7.55, 14.74], [0.0, 9.44, 14.74], [0.0, 1.9, 14.74], [1.54, 12.57, 15.62], [1.54, 2.52, 15.62], [1.54, 14.46, 15.62], [1.54, 4.41, 15.62], [0.0, 5.03, 16.51], [0.0, 10.06, 16.51], [0.0, 6.92, 16.51], [0.0, 11.95, 16.51], [1.54, 0.0, 17.4], [1.54, 7.55, 17.4], [1.54, 9.44, 17.4], [1.54, 1.9, 17.4], [3.07, 12.57, 18.29], [3.07, 2.52, 18.29], [3.07, 14.46, 18.29], [3.07, 4.41, 18.29], [1.54, 5.03, 19.17], [1.54, 10.06, 19.17], [1.54, 6.92, 19.17], [1.54, 11.95, 19.17], [0.0, 15.08, 20.05], [6.15, 7.55, 20.06], [6.15, 9.44, 20.06], [0.0, 1.89, 20.04], [1.54, 12.58, 20.96], [1.53, 2.51, 20.93], [1.54, 14.46, 20.92], [1.54, 4.4, 20.95], [6.15, 5.01, 21.84], [6.14, 10.08, 21.83], [6.14, 6.9, 21.84], [0.01, 11.96, 21.86], [1.52, 15.08, 22.71], [1.53, 7.55, 22.7], [1.54, 9.44, 22.7], [1.53, 1.88, 22.68], [3.09, 12.62, 23.65], [3.08, 2.44, 23.56], [3.07, 14.49, 23.56], [3.06, 4.34, 23.63], [1.52, 4.98, 24.5], [1.52, 10.08, 24.46], [1.52, 6.87, 24.51], [1.55, 11.97, 24.51], [6.13, 7.57, 25.35], [0.01, 9.4, 25.32], [4.61, 0.1, 6.97], [4.61, 1.81, 6.9], [6.15, 12.49, 7.65], [0.0, 2.55, 7.54], [0.0, 14.34, 7.55], [6.15, 4.35, 7.78], [4.61, 5.1, 8.39], [4.61, 10.03, 8.66], [4.61, 6.9, 8.64], [4.61, 11.89, 8.52], [3.08, 0.03, 9.43], [3.07, 7.5, 9.36], [3.07, 9.42, 9.43], [3.08, 1.88, 9.42], [4.61, 12.57, 10.32], [4.61, 2.53, 10.28], [4.61, 14.43, 10.28], [4.61, 4.4, 10.3], [3.07, 5.03, 11.16], [3.07, 10.05, 11.23], [3.07, 6.92, 11.21], [3.07, 11.93, 11.18], [4.61, 0.02, 12.08], [4.61, 7.52, 12.07], [4.61, 9.43, 12.08], [4.61, 1.89, 12.07], [6.15, 12.57, 12.96], [6.15, 2.52, 12.96], [6.15, 14.46, 12.96], [6.15, 4.41, 12.96], [4.61, 5.03, 13.85], [4.61, 10.06, 13.85], [4.61, 6.92, 13.85], [4.61, 11.95, 13.85], [3.07, 0.0, 14.74], [3.07, 7.55, 14.74], [3.07, 9.44, 14.74], [3.07, 1.9, 14.74], [4.61, 12.57, 15.62], [4.61, 2.52, 15.62], [4.61, 14.46, 15.62], [4.61, 4.41, 15.62], [3.07, 5.03, 16.51], [3.07, 10.06, 16.51], [3.07, 6.92, 16.51], [3.07, 11.95, 16.51], [4.61, 0.0, 17.4], [4.61, 7.55, 17.4], [4.61, 9.44, 17.4], [4.61, 1.9, 17.4], [6.15, 12.57, 18.29], [6.15, 2.52, 18.29], [6.15, 14.46, 18.29], [6.15, 4.41, 18.29], [4.61, 5.03, 19.17], [4.61, 10.06, 19.17], [4.61, 6.92, 19.17], [4.61, 11.95, 19.17], [3.08, 0.0, 20.06], [3.07, 7.55, 20.06], [3.08, 9.44, 20.06], [3.07, 1.9, 20.05], [4.62, 12.58, 20.96], [4.61, 2.51, 20.93], [4.61, 14.46, 20.93], [4.61, 4.4, 20.95], [3.07, 5.01, 21.84], [3.08, 10.08, 21.84], [3.07, 6.9, 21.85], [3.08, 11.96, 21.85], [4.63, 15.08, 22.72], [4.62, 7.57, 22.71], [4.61, 9.46, 22.74], [4.62, 1.89, 22.68], [0.0, 12.64, 23.67], [6.15, 2.45, 23.64], [0.0, 14.48, 23.59], [0.0, 4.36, 23.62], [4.61, 4.97, 24.5], [4.63, 10.13, 24.54], [4.63, 6.86, 24.49], [4.62, 12.0, 24.52], [3.09, 7.58, 25.19], [3.06, 9.42, 25.25], [3.82, 3.21, 48.19], [0.4, 6.98, 48.18], [4.5, 5.5, 49.1], [5.87, 9.27, 49.1], [2.78, 6.59, 47.15], [1.45, 2.81, 47.15], [4.33, 8.64, 46.89], [6.04, 4.87, 46.89], [0.9, 8.9, 45.03], [3.33, 5.14, 45.03], [5.81, 6.57, 44.85], [4.57, 2.8, 44.85], [1.46, 5.32, 43.08], [2.77, 9.09, 43.08], [0.32, 2.95, 42.95], [3.9, 6.72, 42.94], [3.4, 2.95, 40.91], [0.83, 6.72, 40.92], [4.53, 5.32, 40.79], [5.85, 9.09, 40.78], [2.77, 6.54, 38.99], [1.46, 2.77, 38.99], [3.91, 8.9, 38.86], [0.32, 5.13, 38.85], [0.83, 8.9, 36.83], [3.4, 5.13, 36.83], [5.84, 6.54, 36.69], [4.53, 2.77, 36.69], [1.46, 5.32, 34.9], [2.77, 9.09, 34.9], [0.32, 2.95, 34.77], [3.9, 6.72, 34.77], [3.4, 2.95, 32.74], [0.83, 6.72, 32.74], [4.53, 5.32, 32.61], [5.85, 9.09, 32.61], [2.71, 6.49, 30.73], [1.48, 2.71, 30.78], [3.85, 8.82, 30.84], [0.32, 5.05, 30.7], [0.75, 8.5, 29.16], [4.08, 4.78, 29.25], [5.95, 6.42, 27.82], [4.32, 2.24, 28.35], [1.68, 4.41, 27.04], [2.89, 8.81, 27.42], [0.08, 0.6, 25.29], [4.38, 4.35, 26.74], [3.82, 10.75, 48.19], [0.4, 14.53, 48.18], [4.5, 13.04, 49.1], [5.87, 1.72, 49.1], [2.78, 14.13, 47.15], [1.45, 10.35, 47.15], [4.33, 1.1, 46.89], [6.04, 12.41, 46.89], [0.9, 1.36, 45.03], [3.33, 12.68, 45.03], [5.81, 14.11, 44.85], [4.57, 10.34, 44.85], [1.46, 12.86, 43.08], [2.77, 1.55, 43.08], [0.32, 10.49, 42.95], [3.9, 14.27, 42.94], [3.4, 10.5, 40.91], [0.83, 14.27, 40.92], [4.53, 12.86, 40.79], [5.85, 1.55, 40.78], [2.77, 14.08, 38.99], [1.46, 10.31, 38.99], [3.91, 1.36, 38.86], [0.32, 12.68, 38.85], [0.83, 1.36, 36.83], [3.4, 12.68, 36.83], [5.84, 14.09, 36.69], [4.53, 10.31, 36.69], [1.46, 12.86, 34.9], [2.77, 1.55, 34.9], [0.32, 10.49, 34.77], [3.9, 14.27, 34.77], [3.4, 10.5, 32.74], [0.83, 14.27, 32.74], [4.53, 12.86, 32.61], [5.85, 1.55, 32.61], [2.76, 14.06, 30.76], [1.47, 10.37, 30.87], [3.86, 1.33, 30.76], [0.28, 12.8, 30.47], [0.77, 2.17, 28.22], [3.95, 12.87, 28.73], [0.07, 14.3, 27.87], [4.73, 10.33, 28.88], [1.8, 12.37, 26.71], [3.04, 0.62, 25.49], [0.45, 10.15, 27.12], [4.49, 13.07, 26.2]], "relaxed_positions_A": [[1.54, 0.1, 6.97], [1.54, 1.81, 6.9], [3.07, 12.49, 7.65], [3.07, 2.55, 7.54], [3.07, 14.34, 7.55], [3.07, 4.35, 7.78], [1.54, 5.1, 8.39], [1.53, 10.03, 8.66], [1.53, 6.9, 8.64], [1.54, 11.89, 8.52], [0.0, 0.03, 9.43], [6.15, 7.5, 9.36], [6.15, 9.42, 9.43], [0.0, 1.88, 9.42], [1.54, 12.57, 10.32], [1.54, 2.53, 10.28], [1.54, 14.43, 10.28], [1.54, 4.4, 10.3], [6.15, 5.03, 11.16], [6.15, 10.05, 11.23], [6.15, 6.92, 11.21], [6.15, 11.93, 11.18], [1.54, 0.02, 12.08], [1.54, 7.52, 12.07], [1.54, 9.43, 12.08], [1.54, 1.89, 12.07], [3.07, 12.57, 12.96], [3.07, 2.52, 12.96], [3.07, 14.46, 12.96], [3.07, 4.41, 12.96], [1.54, 5.03, 13.85], [1.54, 10.06, 13.85], [1.54, 6.92, 13.85], [1.54, 11.95, 13.85], [0.0, 0.0, 14.74], [0.0, 7.55, 14.74], [0.0, 9.44, 14.74], [0.0, 1.9, 14.74], [1.54, 12.57, 15.62], [1.54, 2.52, 15.62], [1.54, 14.46, 15.62], [1.54, 4.41, 15.62], [0.0, 5.03, 16.51], [0.0, 10.06, 16.51], [0.0, 6.92, 16.51], [0.0, 11.95, 16.51], [1.54, 0.0, 17.4], [1.54, 7.55, 17.4], [1.54, 9.44, 17.4], [1.54, 1.9, 17.4], [3.07, 12.57, 18.29], [3.07, 2.52, 18.29], [3.07, 14.46, 18.29], [3.07, 4.41, 18.29], [1.54, 5.03, 19.17], [1.54, 10.06, 19.17], [1.54, 6.92, 19.17], [1.54, 11.95, 19.17], [-0.0, 15.09, 20.06], [6.15, 7.56, 20.06], [6.14, 9.44, 20.07], [-0.0, 1.9, 20.05], [1.53, 12.58, 20.96], [1.53, 2.52, 20.93], [1.53, 14.46, 20.93], [1.54, 4.41, 20.94], [6.16, 5.03, 21.82], [6.14, 10.08, 21.85], [6.14, 6.92, 21.84], [0.0, 11.97, 21.88], [1.51, 15.08, 22.71], [1.52, 7.56, 22.71], [1.53, 9.45, 22.7], [1.52, 1.89, 22.7], [3.08, 12.62, 23.65], [3.07, 2.45, 23.58], [3.06, 14.49, 23.56], [3.08, 4.34, 23.65], [1.54, 5.0, 24.47], [1.51, 10.08, 24.48], [1.51, 6.88, 24.52], [1.54, 11.97, 24.53], [6.12, 7.56, 25.38], [-0.0, 9.4, 25.33], [4.61, 0.1, 6.97], [4.61, 1.81, 6.9], [6.15, 12.49, 7.65], [0.0, 2.55, 7.54], [0.0, 14.34, 7.55], [6.15, 4.35, 7.78], [4.61, 5.1, 8.39], [4.61, 10.03, 8.66], [4.61, 6.9, 8.64], [4.61, 11.89, 8.52], [3.08, 0.03, 9.43], [3.07, 7.5, 9.36], [3.07, 9.42, 9.43], [3.08, 1.88, 9.42], [4.61, 12.57, 10.32], [4.61, 2.53, 10.28], [4.61, 14.43, 10.28], [4.61, 4.4, 10.3], [3.07, 5.03, 11.16], [3.07, 10.05, 11.23], [3.07, 6.92, 11.21], [3.07, 11.93, 11.18], [4.61, 0.02, 12.08], [4.61, 7.52, 12.07], [4.61, 9.43, 12.08], [4.61, 1.89, 12.07], [6.15, 12.57, 12.96], [6.15, 2.52, 12.96], [6.15, 14.46, 12.96], [6.15, 4.41, 12.96], [4.61, 5.03, 13.85], [4.61, 10.06, 13.85], [4.61, 6.92, 13.85], [4.61, 11.95, 13.85], [3.07, 0.0, 14.74], [3.07, 7.55, 14.74], [3.07, 9.44, 14.74], [3.07, 1.9, 14.74], [4.61, 12.57, 15.62], [4.61, 2.52, 15.62], [4.61, 14.46, 15.62], [4.61, 4.41, 15.62], [3.07, 5.03, 16.51], [3.07, 10.06, 16.51], [3.07, 6.92, 16.51], [3.07, 11.95, 16.51], [4.61, 0.0, 17.4], [4.61, 7.55, 17.4], [4.61, 9.44, 17.4], [4.61, 1.9, 17.4], [6.15, 12.57, 18.29], [6.15, 2.52, 18.29], [6.15, 14.46, 18.29], [6.15, 4.41, 18.29], [4.61, 5.03, 19.17], [4.61, 10.06, 19.17], [4.61, 6.92, 19.17], [4.61, 11.95, 19.17], [3.07, -0.0, 20.06], [3.07, 7.55, 20.07], [3.08, 9.44, 20.07], [3.07, 1.9, 20.06], [4.61, 12.58, 20.97], [4.61, 2.52, 20.93], [4.61, 14.46, 20.94], [4.61, 4.41, 20.95], [3.08, 5.01, 21.85], [3.08, 10.08, 21.85], [3.07, 6.9, 21.86], [3.07, 11.96, 21.86], [4.62, 15.09, 22.72], [4.61, 7.55, 22.74], [4.61, 9.45, 22.76], [4.61, 1.89, 22.69], [-0.01, 12.65, 23.69], [6.14, 2.52, 23.59], [-0.0, 14.51, 23.61], [0.03, 4.4, 23.58], [4.65, 4.88, 24.57], [4.63, 10.14, 24.56], [4.62, 6.81, 24.54], [4.61, 12.01, 24.54], [3.08, 7.56, 25.2], [3.05, 9.4, 25.25], [3.85, 3.13, 48.19], [0.44, 6.9, 48.18], [4.54, 5.41, 49.1], [5.91, 9.18, 49.1], [2.81, 6.5, 47.15], [1.48, 2.72, 47.15], [4.36, 8.56, 46.89], [6.08, 4.78, 46.89], [0.93, 8.82, 45.03], [3.37, 5.05, 45.03], [5.84, 6.48, 44.85], [4.6, 2.71, 44.86], [1.49, 5.23, 43.08], [2.81, 9.0, 43.08], [0.36, 2.87, 42.95], [3.93, 6.64, 42.95], [3.43, 2.87, 40.92], [0.86, 6.64, 40.92], [4.57, 5.23, 40.79], [5.88, 9.0, 40.79], [2.81, 6.45, 38.99], [1.49, 2.68, 38.99], [3.95, 8.82, 38.86], [0.36, 5.05, 38.85], [0.87, 8.82, 36.83], [3.43, 5.05, 36.83], [5.88, 6.46, 36.7], [4.56, 2.69, 36.7], [1.49, 5.23, 34.9], [2.81, 9.0, 34.9], [0.36, 2.87, 34.77], [3.93, 6.64, 34.77], [3.43, 2.87, 32.74], [0.86, 6.64, 32.74], [4.57, 5.23, 32.61], [5.88, 9.0, 32.61], [2.83, 6.39, 30.69], [1.5, 2.56, 30.74], [3.85, 8.76, 30.84], [0.52, 4.91, 30.93], [0.71, 8.47, 29.15], [3.82, 4.94, 28.59], [5.88, 6.43, 27.84], [4.18, 2.35, 28.41], [1.64, 4.48, 27.05], [2.85, 8.82, 27.4], [0.18, 0.6, 25.3], [5.27, 3.0, 26.05], [3.85, 10.67, 48.19], [0.44, 14.44, 48.18], [4.54, 12.95, 49.1], [5.91, 1.64, 49.1], [2.81, 14.04, 47.15], [1.48, 10.27, 47.15], [4.36, 1.01, 46.89], [6.08, 12.32, 46.89], [0.93, 1.27, 45.03], [3.37, 12.59, 45.03], [5.84, 14.03, 44.85], [4.6, 10.25, 44.86], [1.49, 12.77, 43.08], [2.81, 1.46, 43.08], [0.36, 10.41, 42.95], [3.93, 14.18, 42.95], [3.43, 10.41, 40.92], [0.86, 14.18, 40.92], [4.57, 12.77, 40.79], [5.88, 1.46, 40.79], [2.81, 14.0, 38.99], [1.49, 10.23, 38.99], [3.95, 1.27, 38.86], [0.36, 12.59, 38.85], [0.87, 1.27, 36.83], [3.43, 12.59, 36.83], [5.88, 14.0, 36.7], [4.56, 10.23, 36.7], [1.49, 12.77, 34.9], [2.81, 1.46, 34.9], [0.36, 10.41, 34.77], [3.93, 14.18, 34.77], [3.43, 10.41, 32.74], [0.86, 14.18, 32.74], [4.57, 12.77, 32.61], [5.88, 1.46, 32.61], [2.82, 14.0, 30.78], [1.48, 10.32, 30.88], [3.96, 1.26, 30.73], [0.32, 12.76, 30.47], [0.66, 2.22, 28.19], [3.86, 12.81, 28.65], [0.01, 14.25, 28.03], [4.69, 10.29, 28.88], [1.74, 12.36, 26.75], [3.01, 0.56, 25.51], [0.41, 10.16, 27.13], [4.46, 13.19, 26.17]], "largest_force_eV_per_A": 0.051}, "notes_on_the_results": {"warnings": ["Alone, the slab of SiC has states deep in its gap, as a face that isn't fully reconstructed does. Its bare levels, the dipole and the work may therefore be far from a real surface's, and so may the line-up where the crystals hardly bond.", "The joined cell has next to no gap in r²SCAN, so the offsets depend on how the states there are filled.", "The joined cell has rearranged, moving an atom of Zn in ZnSb by 3.9 Å, and another search could end elsewhere.", "The comparison with measurements had no search of the whole zone, and took every spin–orbit shift from r²SCAN, so it doesn't test how the edges of ZnSb are found here."], "why_null": "Values of work_of_separation_J_per_m2, interface_dipole_eV and other_endings that aren't known to be sound are left out."}, "run_times": ["structure search with the learned potential PET-MAD and D3 (264 atoms): 1,452 s on 16 vCPUs (AMD EPYC).", "r²SCAN+rVV10 potentials and edges of a bulk crystal in our DFT code, 2 runs (12 to 16 atoms): 7 to 10 s each on 16 vCPUs (AMD EPYC).", "HSE06 band edges of a bulk crystal in our DFT code, 2 runs (12 to 16 atoms): 13 to 23 s each on 16 vCPUs (AMD EPYC, Intel Xeon).", "r²SCAN+rVV10 relaxation of a slab in our DFT code, 8 runs (96 to 264 atoms): 229 to 3,983 s each on 16 vCPUs (AMD EPYC, Intel Xeon).", "r²SCAN+rVV10 single point of a slab in our DFT code, 7 runs (96 to 264 atoms): 80 to 1,393 s each on 16 vCPUs (AMD EPYC, Intel Xeon).", "HSE06 band edges of SiC, at listed points and over the zone, in our DFT code (12 atoms): 10 s on 16 vCPUs (AMD EPYC).", "HSE06 band edges of ZnSb, at listed points and over the zone, in our DFT code (16 atoms): 21 s on 16 vCPUs (AMD EPYC)."]}